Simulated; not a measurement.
{"film": "amorphous In–Ga oxide (In:Ga = 1:1)", "defect": "one added O", "series": "Added O atoms in amorphous In–Ga oxide (In:Ga = 1:1), from site to site", "method": "Plane-wave PAW DFT in our DFT code, at the one k-point (¼, ¼, ¼) and at the film's own fixed lattice. r²SCAN found the structures, with the middle of a smooth cutoff at 330 eV in the searches and then at 540 eV. HSE06, DD-PBE0 and HISS are single points at those structures, at 510 eV. DD-PBE0 has 1/ε∞ = 0.275 of exact exchange, by the film's calculated ε∞, and HISS is a double range-separated hybrid. An even number of electrons was relaxed without spin, and then tested for a lower magnetic state in r²SCAN, but in the hybrids only at a peroxide's saddles with a narrow gap. \"HSE06, relaxed\" is no single point, but has each structure converged again in HSE06. At each charge DFT relaxed starting structures about the site. Where a first round of those gave a form of the wanted sort, with an even number of electrons, a learned potential proposed more. The lowest form of that sort was taken, which needn't be the lowest in the cell. Where hops were searched, it then settled, step by step, into any lower minimum that it reaches with its charge kept, either over less than 0.2 eV or, if that minimum is no hop away, by a way no higher than its lowest hop. The film wasn't annealed about it. At −2 the added O is an oxide ion like the rest, and is taken to be the one that is left over when all O are matched to the perfect film's sites by the least movement. At 0 two O are bonded, as a peroxide. The first starts lay within about 3.5 Å of the chosen O, and were followed wherever they relaxed to. The charge −1, which has one hole within 4.2 Å of the added O, was searched from their forms. A single hole counts as trapped if two atoms have at least 0.45 of its spin in r²SCAN, by Hirshfeld's moments. r²SCAN tends to spread a hole, and to distort the film too little about it. It may find none where a hybrid would, and the hybrids' single points may bind one too weakly. That, or a missed form, would make the correlation energy U too low. So a hole was also relaxed in HSE06 directly, with the metals pushed back from one O near the defect, and the spin set there. It began from r²SCAN's lowest minimum, or from the form with no hole, and r²SCAN's starts may include its result. In \"HSE06, relaxed\", levels and comparisons between sites take the lower of the two forms, unless that hole went over 4.2 Å away. Where it's over 0.1 eV the lower, those comparisons leave out the other methods' values that involve this charge, as a film's means always do. They leave out those values in every method where HSE06's hole didn't stay at the defect, and r²SCAN's lies over 0.2 eV above one that spread or went elsewhere. A hop moves the defect by over 1.5 Å, or changes which anions are bonded to each other. It keeps its charge all the way, and in r²SCAN has a barrier back of at least 0.15 eV. Ways on which the charge leaves for a band weren't aimed at, and don't count. An oxide ion often moves by pushing on the next, so any O within 3 Å of it may make that move. But where the spare's own place moves no more than 1.5 Å, it's called a rearrangement, and isn't ranked among the ion's hops. A peroxide's paths were searched without spin, so a lower one on which its two holes part would be missed. A hop's barrier is r²SCAN's highest saddle over the start, with no zero-point energy or correction for images. Where it has several, those within 0.1 eV of that one were tested too, and some lower ones, as where its prefactor is large. So was every saddle at which a peroxide's bond is over 1.6 Å long, or shared with a third O, as the hybrids raise those. Its rate adds the waiting time over any of them that lengthens the wait by a quarter or more in some method. An untested one may still be the slowest. A rate is along that one way, and counts no time in any minimum but the start. A hop's end may fall further. A single hop may be undone, so these aren't the activation energies of diffusion. Climbing-image nudged elastic bands (NEBs) ran towards the likeliest neighbouring minima. A saddle was sought at each hump, and any that converged was relaxed down both sides, until saddles, or NEBs with no hump, joined the two ends, or a few rounds had run. The lowest hops found are given, with each sort of end in turn. Rates are from harmonic transition-state theory with quantum modes and no thermal expansion, times Skodje and Truhlar's tunnelling factor for a parabolic barrier. A prefactor is one saddle's rate divided by exp(−barrier/kT), so it includes the zero-point energy, which the barrier leaves out. Every method's rate has r²SCAN's prefactor, in which any other mode within 15 cm⁻¹ of zero counts as 15. The modes are the whole cell's, at the lower cutoff. Structures and charges are r²SCAN's. A way that was still unjoined after a few rounds of NEBs was dropped, unless those put it under every joined hop, in which case more were run. In, Ga and Zn count as bonded to O, F or N within 2.65, 2.35 and 2.5 Å, and to Cl within 0.35 more. Two anions are bonded within 2.1 Å, or 2.3 with Cl. A metal's count of O leaves out an added O₂. Its bond to O is broken or made if it passes that length by 0.15 Å on both sides.", "film's_making": "The film is modelled by 8 cubic, periodic and stoichiometric cells of 180 atoms, with no surface and no hydrogen of their own. A learned potential cooled each from a melt, at 10 K/ps from 1,900 to 700 K, at no pressure. r²SCAN relaxed the cells to zero pressure, though a cube keeps a shear stress of about 1 GPa, and aged them: it put a vacancy (neutral, and +2) or a proton at each O, or a hydride beside each metal atom, relaxed, undid that and relaxed again, and kept any form that was over 0.04 eV lower with no O–O or metal–metal bond. A wider search can still find lower ones. A sputtered or ALD film isn't made so, and its structure may differ.", "known_errors": "At 14 sites of seven such defects in two compositions, r²SCAN's search was repeated with about twice the starts and paths. Two, of F and Cl in an O's place, found lower starts and hadn't ended. Of the others' 14 lowest barriers, eight stayed within 0.05 eV, and six fell, by 3 to 23%, so a lower hop is often missed. Converged again in cells four times as large, in r²SCAN at the lower cutoff, 13 barriers moved by 0.06 eV (root mean square; 4% of their mean), and one of them by about 20%. Another, which moves 26 atoms, didn't converge there. At the same structures, 94 r²SCAN barriers, none of them O₂'s, differed in VASP by 0.05 eV (root mean square; 4% of their mean), and the oxide ion's by 9%. Against the RPA at the same structures, 131 barriers of F, Cl, N₂ and the oxide ion differed by 8% in r²SCAN, 4% in HSE06, 5% in DD-PBE0 and 14% in HISS (root mean squares, over their mean of 1.3 eV). But 31 of a peroxide were on average 5% under the RPA's in r²SCAN, and 28% over it in HSE06, 33% in DD-PBE0 and 55% in HISS. These defects' prefactors weren't tested, and nor was the harmonic approximation.", "lab_check": "We know of no measured barrier or rate that is surely this defect's, so these values are unchecked.", "cell": {"atoms": "In36 Ga36 O108", "side_Å": 13.21, "film's_density_g/cm³": 6.02}, "site": "cell 2, site 170, an O that was chosen at random, apart from its cell's others", "charges": [{"charge": "−2", "start": {"it_is": "an oxide ion", "its_anions": [{"atom": "O", "its_metals_(and_how_many_O_each_has)": "Ga at 1.93 Å (5 O), Ga at 2.03 Å (5 O), In at 2.17 Å (6 O), In at 2.32 Å (6 O)", "Bader_charge_e": -1.31}]}, "other_charges'_lowest_forms,_with_electrons_at_the_conduction_edge": {"0": {"away_Å": 6.9, "over_this_start,_with_that_move_but_no_barrier_eV": {"r²SCAN": 2.17, "HSE06": 2.2, "DD-PBE0": 2.93, "HISS": 2.54, "HSE06, relaxed": 2.33}}, "−1": {"away_Å": 0.2, "over_this_start,_with_that_move_but_no_barrier_eV": {"r²SCAN": 1.41, "HSE06": 1.74, "DD-PBE0": 2.16, "HISS": 2.28, "HSE06, relaxed": 1.76}}}, "search": "22 relaxations at neighbouring places, 24 NEBs and 21 saddles, some of which may be the same", "hops": [{"hop": "the spare oxide ion moves on", "the_spare's_place_moves,_whichever_O_takes_it,_by_Å": 5.23, "saddles_on_the_way": 2, "film's_change": {"furthest_move": "O by 3.22 Å", "move_over_0.5_Å": "6 O and 1 Ga", "bonds_broken": "5 In–O and 4 Ga–O", "bonds_made": "3 In–O and 3 Ga–O"}, "saddle": {"its_unstable_mode_moves_most": "O", "moving_O's_metals": "Ga at 1.77 Å (4 O), Ga at 1.85 Å (5 O)", "atoms_within_3.5_Å_of_the_moving_O_xyz": "O 0.00 0.00 0.00; Ga 0.42 -0.36 1.69; Ga -0.63 -0.82 -1.54; O -0.97 1.15 -2.09; O -0.41 -2.51 -0.61; O 0.04 2.58 0.64; Ga -1.46 2.28 -0.52; O -0.94 0.57 2.75; O 0.89 -1.26 -2.60; O 1.90 0.39 2.44; O -0.19 -1.99 2.49; O 2.75 1.48 -0.66; In 2.68 -0.29 -1.73; In 2.22 2.14 1.25; In 1.65 -3.08 -0.23", "imaginary_wavenumber_cm⁻¹": 130}, "end": {"it_is": "an oxide ion", "its_anions": [{"atom": "O", "its_metals_(and_how_many_O_each_has)": "Ga at 1.96 Å (5 O), Ga at 2.01 Å (5 O), Ga at 2.01 Å (6 O), In at 2.51 Å (6 O)", "Bader_charge_e": -1.3}]}, "end_over_the_start_eV": {"r²SCAN": 0.19, "HSE06": -0.03, "DD-PBE0": -0.07, "HISS": -0.31, "HSE06, relaxed": 0.01}, "barrier_eV": {"r²SCAN": 1.03, "HSE06": 0.88, "DD-PBE0": 0.85, "HISS": 0.69, "HSE06, relaxed": 0.87}, "barrier's_range_across_methods": {"eV": 0.34, "percent_of_their_mean": 39}, "zero-point_change_eV": 0.07, "rates": {"100 °C": {"prefactor_THz": 0.064, "log10_of_the_rate_per_second": {"r²SCAN": -3.1, "HSE06": -1.0, "DD-PBE0": -0.7, "HISS": 1.5, "HSE06, relaxed": -1.0}, "range_in_decades": 4.5}, "250 °C": {"prefactor_THz": 0.088, "log10_of_the_rate_per_second": {"r²SCAN": 1.1, "HSE06": 2.5, "DD-PBE0": 2.8, "HISS": 4.3, "HSE06, relaxed": 2.5}, "range_in_decades": 3.2}, "400 °C": {"prefactor_THz": 0.1, "log10_of_the_rate_per_second": {"r²SCAN": 3.3, "HSE06": 4.5, "DD-PBE0": 4.6, "HISS": 5.8, "HSE06, relaxed": 4.5}, "range_in_decades": 2.5}}}, {"hop": "the spare oxide ion moves on", "the_spare's_place_moves,_whichever_O_takes_it,_by_Å": 2.52, "saddles_on_the_way": 1, "film's_change": {"furthest_move": "O by 2.52 Å", "move_over_0.5_Å": "5 O and 2 Ga", "bonds_broken": "5 In–O and 2 Ga–O", "bonds_made": "4 In–O and 5 Ga–O"}, "saddle": {"its_unstable_mode_moves_most": "O", "moving_O's_metals": "Ga at 1.81 Å (4 O), Ga at 1.81 Å (5 O), Ga at 2.34 Å (5 O)", "atoms_within_3.5_Å_of_the_moving_O_xyz": "O 0.00 0.00 0.00; Ga -1.74 0.01 -0.51; Ga 1.19 -1.14 0.75; Ga 1.81 0.69 -1.32; O 2.49 0.24 0.30; O -2.36 0.94 0.95; O 0.49 1.72 -2.09; In -0.87 0.81 2.53; O 0.94 -0.97 2.58; O -0.20 -2.78 1.00; O 1.62 -0.75 -2.44; O -1.87 0.19 -2.37; O -2.60 -1.71 -0.58; O 2.21 -2.40 -0.10; O 0.58 2.28 2.53", "imaginary_wavenumber_cm⁻¹": 93}, "end": {"it_is": "an oxide ion", "its_anions": [{"atom": "O", "its_metals_(and_how_many_O_each_has)": "Ga at 1.90 Å (5 O), Ga at 1.91 Å (5 O), In at 2.10 Å (5 O)", "Bader_charge_e": -1.3}]}, "end_over_the_start_eV": {"r²SCAN": 1.4, "HSE06": 1.29, "DD-PBE0": 1.29, "HISS": 1.27, "HSE06, relaxed": 1.32}, "barrier_eV": {"r²SCAN": 1.62, "HSE06": 1.66, "DD-PBE0": 1.68, "HISS": 1.8, "HSE06, relaxed": 1.68}, "barrier's_range_across_methods": {"eV": 0.18, "percent_of_their_mean": 10}, "zero-point_change_eV": -0.02, "rates": {"100 °C": {"prefactor_THz": 6.3, "log10_of_the_rate_per_second": {"r²SCAN": -9.1, "HSE06": -9.6, "DD-PBE0": -9.9, "HISS": -11.5, "HSE06, relaxed": -9.9}, "range_in_decades": 2.4}, "250 °C": {"prefactor_THz": 5.9, "log10_of_the_rate_per_second": {"r²SCAN": -2.9, "HSE06": -3.2, "DD-PBE0": -3.4, "HISS": -4.6, "HSE06, relaxed": -3.4}, "range_in_decades": 1.7}, "400 °C": {"prefactor_THz": 5.8, "log10_of_the_rate_per_second": {"r²SCAN": 0.6, "HSE06": 0.3, "DD-PBE0": 0.2, "HISS": -0.7, "HSE06, relaxed": 0.2}, "range_in_decades": 1.3}}}], "barriers_of_the_other_hops_that_were_found,_in_r²SCAN_at_the_lower_cutoff_eV": [2.04, 2.07, 2.09]}, {"charge": "0", "start": {"it_is": "a peroxide ion", "bonds": ["O–O at 1.484 Å"], "its_anions": [{"atom": "O", "its_metals_(and_how_many_O_each_has)": "Ga at 1.97 Å (4 O), In at 2.23 Å (6 O), In at 2.53 Å (6 O)", "Bader_charge_e": -0.75}, {"atom": "O", "its_metals_(and_how_many_O_each_has)": "Ga at 1.85 Å (4 O), In at 2.34 Å (6 O)", "Bader_charge_e": -0.68}]}, "other_charges'_lowest_forms,_with_electrons_at_the_conduction_edge": {"−1": {"away_Å": 6.8, "over_this_start,_with_that_move_but_no_barrier_eV": {"r²SCAN": -0.76, "HSE06": -0.45, "DD-PBE0": -0.76, "HISS": -0.26, "HSE06, relaxed": -0.56}}, "−2": {"away_Å": 6.9, "over_this_start,_with_that_move_but_no_barrier_eV": {"r²SCAN": -2.17, "HSE06": -2.2, "DD-PBE0": -2.93, "HISS": -2.54, "HSE06, relaxed": -2.33}}}, "search": "36 relaxations at neighbouring places, 11 NEBs and 14 saddles, some of which may be the same", "hops": [{"hop": "the O–O bond passes to another pair of O", "saddles_on_the_way": 1, "film's_change": {"furthest_move": "O by 1.71 Å", "move_over_0.5_Å": "2 O", "bonds_made": "1 In–O"}, "saddle": {"its_unstable_mode_moves_most": "O", "bonds": ["O–O at 1.952 Å", "O–O at 1.985 Å"], "its_anions": [{"atom": "O", "its_metals_(and_how_many_O_each_has)": "Ga at 1.94 Å (4 O), Ga at 1.95 Å (5 O), In at 2.30 Å (6 O), In at 2.61 Å (6 O)", "Bader_charge_e": -1.08}, {"atom": "O", "its_metals_(and_how_many_O_each_has)": "Ga at 1.90 Å (5 O), In at 2.16 Å (6 O), In at 2.19 Å (6 O)", "Bader_charge_e": -1.06}, {"atom": "O", "its_metals_(and_how_many_O_each_has)": "Ga at 1.94 Å (5 O), In at 2.15 Å (6 O)", "Bader_charge_e": -0.67}], "moving_O's_metals": "Ga at 1.94 Å (5 O), In at 2.15 Å (6 O)", "atoms_within_3.5_Å_of_the_moving_O_xyz": "O 0.00 0.00 0.00; Ga 0.91 1.61 -0.60; O 1.81 0.39 0.62; O -1.95 -0.31 -0.24; In -0.99 -1.20 1.48; O 0.04 1.73 -2.23; O -0.46 0.67 2.82; O -0.13 2.95 0.21; O 0.73 -1.98 2.32; O -1.31 -2.93 0.34; In -1.31 2.33 1.86; Ga 3.29 -0.38 -0.39; In 1.75 -0.22 2.83; O -1.05 -1.36 -2.94; Ga -0.42 0.37 -3.38", "imaginary_wavenumber_cm⁻¹": 318}, "end": {"it_is": "a peroxide ion", "bonds": ["O–O at 1.462 Å"], "its_anions": [{"atom": "O", "its_metals_(and_how_many_O_each_has)": "In at 2.07 Å (5 O), Ga at 2.32 Å (5 O), In at 2.44 Å (6 O)", "Bader_charge_e": -0.69}, {"atom": "O", "its_metals_(and_how_many_O_each_has)": "Ga at 1.89 Å (5 O), In at 2.25 Å (6 O)", "Bader_charge_e": -0.72}]}, "end_over_the_start_eV": {"r²SCAN": -0.07, "HSE06": -0.02, "DD-PBE0": -0.01, "HISS": 0.04, "HSE06, relaxed": -0.02}, "barrier_eV": {"r²SCAN": 0.77, "HSE06": 1.2, "DD-PBE0": 1.27, "HISS": 1.57, "HSE06, relaxed": 1.19}, "barrier's_range_across_methods": {"eV": 0.8, "percent_of_their_mean": 67}, "zero-point_change_eV": -0.06, "rates": {"100 °C": {"prefactor_THz": 25.0, "log10_of_the_rate_per_second": {"r²SCAN": 3.1, "HSE06": -2.8, "DD-PBE0": -3.8, "HISS": -7.8, "HSE06, relaxed": -2.7}, "range_in_decades": 10.8}, "250 °C": {"prefactor_THz": 19.0, "log10_of_the_rate_per_second": {"r²SCAN": 5.9, "HSE06": 1.7, "DD-PBE0": 1.0, "HISS": -1.8, "HSE06, relaxed": 1.8}, "range_in_decades": 7.7}, "400 °C": {"prefactor_THz": 16.0, "log10_of_the_rate_per_second": {"r²SCAN": 7.5, "HSE06": 4.3, "DD-PBE0": 3.7, "HISS": 1.5, "HSE06, relaxed": 4.3}, "range_in_decades": 6.0}}}], "barriers_of_the_other_hops_that_were_found,_in_r²SCAN_at_the_lower_cutoff_eV": [1.19, 1.49, 1.59, 1.72, 1.91, 2.68], "notes": ["In r²SCAN, HSE06, DD-PBE0, HISS and relaxed HSE06, another charge's lowest form lies under the top of every hop that was found, so it may sooner change its charge in a film that has free electrons. Doing so in place may take more."]}], "note_on_the_runs": "A run of rough relaxations has up to four, with the time of all and the steps of the longest.", "run_times": ["rough r²SCAN relaxations of a search, in our DFT code, 15 runs (181 atoms): 433 to 1,880 s each on 4 vCPUs (AMD EPYC, Intel Xeon).", "rough r²SCAN bands, with their saddles and descents, in our DFT code, 35 runs (181 atoms): 217 to 5,550 s each on 4 vCPUs (AMD EPYC, Intel Xeon).", "r²SCAN saddle search and single point, in our DFT code, 3 runs (181 atoms): 271 to 670 s each on 8 vCPUs (AMD EPYC, Intel Xeon).", "single points in HSE06, DD-PBE0, HISS, with the search for lower states, in our DFT code, 6 runs (181 atoms): 39 to 64 s each on one H100.", "HSE06 saddle search and single point, in our DFT code, 3 runs (181 atoms): 33 to 41 s each on one H100.", "r²SCAN relaxation and single point, in our DFT code, 3 runs (181 atoms): 198 to 549 s each on 8 vCPUs (AMD EPYC, Intel Xeon).", "HSE06 relaxation and single point, in our DFT code, 3 runs (181 atoms): 24 to 34 s each on one H100.", "the whole cell's rough r²SCAN force constants, by finite differences, in our DFT code, 6 runs (181 atoms): 220 to 244 s each on one H100.", "single points in r²SCAN, HSE06, DD-PBE0, HISS, with the search for lower states, in our DFT code, 2 runs (181 atoms): 41 to 42 s each on one H100."]}